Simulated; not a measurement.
{"title": "Diffusion of N through Rh, as an interstitial", "series": ["Light impurities in Rh, between the sites", "N in elemental metals, between the sites"], "method": "Plane-wave PAW DFT in VASP 6.6.1, in a neutral periodic cell of the ideal crystal, of fixed size, with no spin–orbit coupling. The supercells have no spin, though PBEsol tested the guest's main structures for a moment. The learned potentials PET-OMat-S 1.0 and PET-MAD-S 1.6 proposed structures and shaped the optimiser's steps, and give none of the values. r²SCAN relaxed them with quicker settings: a coarse 2×2×2 k-mesh, a smearing of 0.2 eV, a cutoff of 400 eV, and softer PAW datasets, some with fewer semicore shells. Those also gave the guest's force constants, by central differences with the host held still. Its final energies are single points at 500 eV, with the recommended or harder datasets, on a 5×5×5 mesh in the coarse mesh's density (Harris's energy), extrapolated from a smearing of 0.1 eV to none. For those each structure was given any symmetry that it had within 0.1 Å, and stretched to those datasets' lattice, which was relaxed at 800 eV. r²SCAN+rVV10, PBEsol and RPBE gave single points at those structures on the coarse mesh, stretched to each one's own lattice (for r²SCAN+rVV10 only to first order, by the pressure), and take r²SCAN's correction for the mesh and its force constants. Each relaxed its own gases and elements.", "search": "Between them the potentials found 6 forms and tried 54 paths. r²SCAN's runs on those that could matter numbered 3 for single points, 1 for relaxations and 1 for searches for saddles. Each new saddle that converged was followed down to its ends. Twenty random cases were searched again, harder and from another seed but with the same potentials. They gave no path that was over 0.02 eV (1%) lower. The guest may push out a host atom that stays near, but the crystal has no other defect. In a real film, grain boundaries are often much faster than the lattice.", "definitions": "A migration barrier is the highest saddle of the lowest path found on which the guest can travel without end in those directions, over its lowest form. Directions are on the conventional cell's three axes. The diffusivity is a lone interstitial's, from harmonic transition-state theory for each hop found, summed over the crystal's network of them. It counts only the guest's own vibrations, and leaves out the host's, tunnelling, recrossing, expansion, melting and changes of phase. The theory fails where a barrier is under a few kT, and an error of 0.1 eV is 0.75 decades at 400 °C. The activation energy and D₀ are those of the tangent to ln D against 1/kT. The permeability is the interstitials' steady flux times a film's thickness, with 1 bar of each named gas on one side and no guest on the other. It assumes a dilute solution, surfaces in equilibrium with the gases, and that no compound of the guest forms, so under a reactive gas it's only a coefficient, to be scaled down to the guest's real activity. A relaxation volume is the defect's swelling of the crystal at a fixed shape: the rise in the cell's pressure times its volume, over the bulk modulus for an even scaling of the perfect crystal. A free crystal's can differ much where the crystal is anisotropic or its atoms shift under pressure, and a small one even in sign. The strain energy is roughly what the even swelling would release, and hasn't been taken off.", "known_errors": "The main method was set against measurements of B, C, N or O in metals, few of which are the metals of chips: 17 activation energies were off by 11% on average (0.16 eV, at worst 0.59, and 8 too high), and their changes between hosts by 43%, with the right sign in 26 of the 27 large ones; 14 diffusivities were off by 1.3 decades on average (at worst 2.8, and 2 too high). That missed our marks for the diffusivities. Any other quantity here is unchecked. In tests, a still finer mesh moved barriers by up to 0.04 eV (3%) in eight cases, harder datasets at 600 eV by up to 0.01 eV (1%) in six, and a self-consistent density by as much in five. The fine mesh's own correction can be 0.2 eV (about 10%), so the path that the coarse one chose may not be quite the lowest. The cell's size wasn't tested. Relaxation volumes come from the coarse mesh, and were up to 12% off for five interstitials, and probably about 20% for copper's vacancy, though one doubtful test gave 50%. A hop that seemed to lie well under the highest had only one single point, which can miss its top.", "host": {"name": "Rh", "structure": "face-centred cubic", "space_group": "Fm-3m (225)", "r²SCAN lattice constants, Å": [3.806, 3.806, 3.806], "r²SCAN bulk modulus, under a uniform stretch with no relaxation, GPa": 282, "supercell": "108 sites, about 11 Å or more from their images"}, "traps": "In r²SCAN, a vacancy binds this guest by 0.90 eV. Such traps lower the effective diffusivity, but not the steady permeation by interstitials.", "values": {"migration barrier in all three dimensions, eV": {"static": {"r²SCAN": 1.23, "r²SCAN+rVV10": 1.28, "PBEsol": 1.42, "RPBE": 1.16}, "with zero-point energies": {"r²SCAN": 1.23, "r²SCAN+rVV10": 1.28, "PBEsol": 1.42, "RPBE": 1.16}}, "agreement": "r²SCAN, r²SCAN+rVV10, PBEsol and RPBE put the lowest static barrier from 1.16 to 1.42 eV, a spread of 21% of r²SCAN's value.", "diffusivity": {"log₁₀ D, with D in m²/s": {"100 °C": {"r²SCAN": -23.0, "r²SCAN+rVV10": -23.7, "PBEsol": -25.6, "RPBE": -22.1}, "400 °C": {"r²SCAN": -15.5, "r²SCAN+rVV10": -15.9, "PBEsol": -17.0, "RPBE": -15.1}, "800 °C": {"r²SCAN": -12.1, "r²SCAN+rVV10": -12.3, "PBEsol": -13.0, "RPBE": -11.8}}, "activation energy at 400 °C, eV": {"r²SCAN": 1.23, "r²SCAN+rVV10": 1.28, "PBEsol": 1.42, "RPBE": 1.17}, "log₁₀ D₀ at 400 °C, with D₀ in m²/s": {"r²SCAN": -6.3, "r²SCAN+rVV10": -6.3, "PBEsol": -6.3, "RPBE": -6.3}}, "log₁₀ of the permeability, in atoms m⁻¹ s⁻¹": {"under N₂": {"100 °C": {"r²SCAN": -22.0, "r²SCAN+rVV10": -21.6, "PBEsol": -21.9, "RPBE": -23.9}, "400 °C": {"r²SCAN": -4.1, "r²SCAN+rVV10": -3.9, "PBEsol": -4.0, "RPBE": -5.2}, "800 °C": {"r²SCAN": 4.3, "r²SCAN+rVV10": 4.4, "PBEsol": 4.3, "RPBE": 3.6}}, "under NH₃ and H₂": {"100 °C": {"r²SCAN": -25.2, "r²SCAN+rVV10": -24.9, "PBEsol": -28.4, "RPBE": -25.0}, "400 °C": {"r²SCAN": -3.3, "r²SCAN+rVV10": -3.2, "PBEsol": -5.1, "RPBE": -3.2}, "800 °C": {"r²SCAN": 7.0, "r²SCAN+rVV10": 7.1, "PBEsol": 5.9, "RPBE": 7.1}}}}, "the lowest form, in r²SCAN": {"form": "The guest lies 1.9 Å from the nearest site, which is one of Rh.", "guest's nearest atoms' distances, Å": {"Rh": [2.01, 2.01, 2.01, 2.01, 2.01, 2.01]}, "guest's Bader charge, e": -0.88, "guest's Bader volume, Å³": 6.7, "quanta of the guest's vibrations, meV": [59, 59, 59], "relaxation volume, Å³": 8.9, "strain energy of the fixed cell, eV": 0.05, "atoms around the guest (x y z from it, Å)": "Rh 0.00 0.00 -2.01; Rh 0.00 0.00 2.01; Rh -2.01 0.00 0.00; Rh 2.01 0.00 0.00; Rh 0.00 -2.01 0.00; Rh 0.00 2.01 0.00; Rh -1.93 -1.93 -1.93; Rh -1.93 1.93 -1.93; Rh 1.93 -1.93 -1.93; Rh 1.93 1.93 -1.93; Rh -1.93 -1.93 1.93; Rh -1.93 1.93 1.93; Rh 1.93 -1.93 1.93; Rh 1.93 1.93 1.93"}, "the highest saddle for travel in all three dimensions, in r²SCAN": {"on a hop in which": "the guest moves 1.64 Å", "form": "The guest lies 1.57 Å from the nearest site, which is one of Rh.", "guest's nearest atoms' distances, Å": {"Rh": [1.83, 1.83, 1.83]}, "guest's Bader charge, e": -0.8, "guest's Bader volume, Å³": 7.2, "quanta of the guest's vibrations across the path, meV": [87, 87], "relaxation volume, Å³": 11.4, "strain energy of the fixed cell, eV": 0.08, "atoms around the guest (x y z from it, Å)": "Rh 0.59 0.59 -1.63; Rh -1.63 0.59 0.59; Rh 0.59 -1.63 0.59; Rh -1.41 -1.41 -1.41; Rh 0.50 0.50 2.43; Rh 2.43 0.50 0.50; Rh 0.50 2.43 0.50; Rh -1.43 2.42 -1.43; Rh 2.42 -1.43 -1.43; Rh -1.43 -1.43 2.42"}, "path": {"about": "These hops can be repeated without end, with any steps between forms that differ by under 0.35 Å, which are taken to have no barrier and aren't listed. Energies here are r²SCAN's with the quicker settings, which can be 0.1 eV or more off, over form A, which is the lowest. A form with no energy wasn't fully relaxed in DFT, and its shape may be a learned potential's.", "forms": {"A": {"energy, eV": 0.0, "form": "The guest lies 1.9 Å from the nearest site, which is one of Rh.", "guest's nearest atoms' distances, Å": {"Rh": [2.01, 2.01, 2.01, 2.01, 2.01, 2.01]}}, "B": {"energy, eV": null, "form": "The guest lies 1.64 Å from the nearest site, which is one of Rh.", "guest's nearest atoms' distances, Å": {"Rh": [1.86, 1.86, 1.86, 1.86]}}}, "hops": [{"from": "A", "to": "B", "in which": "the guest moves 1.64 Å", "top, eV": 1.26}, {"from": "B", "to": "A", "in which": "the guest moves 1.64 Å", "top, eV": 1.26}]}, "run_times": ["a perfect crystal, relaxed in r²SCAN in VASP, 3 runs (1 atoms): 52 to 137 s each on 32 vCPUs (AMD EPYC, Intel Xeon).", "a perfect crystal, relaxed in PBEsol in VASP, 2 runs (1 atoms): 45 to 50 s each on 32 vCPUs (AMD EPYC).", "a perfect crystal, relaxed in RPBE in VASP, 2 runs (1 atoms): 49 s each on 32 vCPUs (AMD EPYC).", "a perfect crystal, relaxed in r²SCAN+rVV10 in VASP, 2 runs (1 atoms): 92 to 98 s each on 32 vCPUs (AMD EPYC).", "a reference gas, relaxed in r²SCAN in VASP, with its vibrations, 3 runs (2 to 4 atoms): 197 to 542 s each on 16 vCPUs (AMD EPYC).", "a reference gas, relaxed in PBEsol in VASP, with its vibrations, 3 runs (2 to 4 atoms): 131 to 211 s each on 16 vCPUs (AMD EPYC).", "a reference gas, relaxed in RPBE in VASP, with its vibrations, 3 runs (2 to 4 atoms): 90 to 210 s each on 16 vCPUs (AMD EPYC).", "a reference gas, relaxed in r²SCAN+rVV10 in VASP, with its vibrations, 3 runs (2 to 4 atoms): 550 to 1,448 s each on 16 vCPUs (AMD EPYC).", "single points in r²SCAN and r²SCAN+rVV10 in VASP, with Bader charges by critic2, and r²SCAN's levels on the fine mesh, 3 runs (108 to 109 atoms): 3,563 to 8,429 s each on 32 vCPUs (AMD EPYC, Intel Xeon).", "a PBEsol single point in VASP, on the coarse mesh, 3 runs (108 to 109 atoms): 1,050 to 1,067 s each on 16 vCPUs (AMD EPYC, Intel Xeon).", "a RPBE single point in VASP, on the coarse mesh, 3 runs (108 to 109 atoms): 1,085 to 1,622 s each on 16 vCPUs (AMD EPYC).", "a search for forms and paths with the learned potential PET-OMat-S 1.0, which only proposes structures (109 atoms): 475 s on 8 vCPUs (AMD EPYC).", "a search for forms and paths with the learned potential PET-MAD-S 1.6, which only proposes structures (109 atoms): 1,229 s on 8 vCPUs (AMD EPYC).", "the choice of the next runs, with any further paths from the learned potential PET-OMat-S 1.0, 3 runs: 1 to 2 s each on 4 vCPUs (AMD EPYC, Intel Xeon).", "a r²SCAN single point in VASP, to screen a proposed structure, 3 runs (109 atoms): 936 to 1,420 s each on 16 vCPUs (AMD EPYC).", "a r²SCAN relaxation in VASP, with the guest's force constants (109 atoms): 1,895 s on 32 vCPUs (AMD EPYC).", "a r²SCAN search for a saddle in VASP, with the guest's force constants and a descent to its ends (109 atoms): 4,959 s on 32 vCPUs (AMD EPYC).", "PBEsol single points in VASP, with and without spin, 2 runs (109 atoms): 2,294 to 3,189 s each on 16 vCPUs (AMD EPYC)."]}